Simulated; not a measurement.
{"material": "Fm-3m GdSb(100) on Pnma GeS(100)", "family": "metals on semiconductors and insulators", "design": {"substrate": "GeS", "film": "GdSb", "fit": 1}, "method": "One abrupt interface between two stoichiometric slabs in vacuum, at 0 K, with the film strained to the substrate. Indices are on the axes of each space group's standard setting. Each crystal was relaxed beforehand in r²SCAN+rVV10 in VASP. The learned potential PET-MAD ranked its faces and endings, and with D3 chose the arrangement, and but for magnetic metals and some other magnets set the film's thinning and inner displacements and each slab's far face, which DFT holds as they are. r²SCAN+rVV10 in our DFT code (PAW, 480 eV, dipole correction) relaxed up to 6 Å on each side of the interface, and the same atoms of each slab alone, for up to three pairs of endings. The values are those of the pair with the highest work of separation less the cost of its two cuts, which is the potential's less what the bare slabs gain in DFT. Band edges are those of the unstrained bulk crystals in HSE06, plus any spin–orbit shift from r²SCAN in VASP, lined up by the atoms' potentials in each slab's middle, and followed to the interface along any field there.", "check_against_measurements": {"summary": "The barriers were compared with published measurements on 249 pairs, whatever face was measured and with a pair's two barriers related by its measured gap, and were 0.45 eV off for electrons and 0.53 for holes (root mean square), with the largest misses on wide gaps. Their differences between two substrates under one metal beat predicting none, though for electrons only narrowly without the gaps of over 5 eV, but those between two metals on one substrate didn't: they were 0.44 eV off against 0.38, though 70% of those measured at 0.2 eV or more had the right sign. The works were compared with those of 62 pairs, mostly from liquid drops on ceramics or glass and then raised by 28% (the median by which the solid metals' calculated surface energies exceed their liquids' measured surface tensions), and were 0.76 J/m² too high on average, most of all on nitrides, SiC and diamond, and their differences were worse than predicting none (1.04 against 0.54 J/m²). The dipole is unchecked. Where two metals' barriers were calculated to differ by 0.65 eV or more, the measured difference was typically a third of that, so a ranking of metals is the calculation's, and may not hold in real contacts. The 25 electron barriers that were calculated at 0.6 eV or less, with 1.5 eV or more for holes, were 0.5 eV too low on average. About a fifth of the library was added after this comparison: most of its magnets, ordered alloys and semimetals, every crystal of over 24 atoms, and those with Pr, Nd or a noble gas. Eleven electron barriers with those metals, seven of them Cr's, were then 0.77 eV off, or 0.43 without Cr on BN, which was 2.2 eV too low. Three more were stopped unfinished.", "properties": {"electron barrier": {"bar": "missed, with an error in a change of substrate of 0.63 eV, against a bar of 0.40 and 1.31 for predicting no change", "least_change_taken_as_resolved": "0.65 eV"}, "hole barrier": {"bar": "missed, with an error in a change of substrate of 0.80 eV, against a bar of 0.40 and 1.71 for predicting no change", "least_change_taken_as_resolved": "0.8 eV"}}, "failed": {"a barrier's change between two metals on one substrate": "an error of 0.44 eV, against a bar of 0.40 and 0.38 for predicting no change", "work of separation": "an error in a change of 1.04 J/m², against a bar of 0.45 and 0.54 for predicting no change"}}, "known_limit": "Against measurements of liquid metals on crystals with a gap, this method's works of separation did worse than predicting no change. They are those of ideal, clean faces, and can be many times the measured ones, above all on diamond, SiC and nitrides. Where our DFT code holds a lanthanide's 4f shell in the core, it uses pslibrary's PAW files with an added f projector. That projector was set by agreement with VASP, so a repeat in VASP isn't wholly independent.", "warnings": ["The 4f electrons of Gd are held in the core, as for a trivalent atom, by pslibrary's PAW files with an added f projector that was set by agreement with VASP.", "Nothing tests how far the two crystals would react in time, or whether this interface could be grown. Other faces, endings or oxygen contents can give very different values."], "caution": "Some of these results are doubtful; see the notes after them.", "substrate": {"formula": "GeS", "space_group": "Pnma", "lattice_lengths_A": [10.519, 3.602, 4.409], "face": "(100)", "cells_in_the_ending": 1, "outer_planes_before_relaxing": "GeS, GeS at 2.5 Å", "on_the_relaxed_bare_face": "each element's outermost atom lies at a depth of 0.0 Å for Ge and 0.3 Å for S", "hse06_gap_eV": 1.69, "r2scan_rvv10_gap_without_spin_orbit_coupling_eV": 1.3, "spin_orbit_coupling_included": true, "bare_ionisation_energy_eV": 5.16, "bare_electron_affinity_eV": 3.47}, "film": {"formula": "GdSb", "space_group": "Fm-3m", "lattice_lengths_A": [6.228, 6.228, 6.228], "face": "(100)", "cells_in_the_ending": 1, "outer_planes_before_relaxing": "GdSb, GdSb at 3.1 Å", "on_the_relaxed_bare_face": "each element's outermost atom lies at a depth of 0.0 Å for Sb and 0.2 Å for Gd", "note": "The lattice lengths are the unstrained crystal's, and the bare levels the strained film's.", "bare_work_function_eV": 4.1}, "fit": "4 cells of GdSb(100) on 5 of GeS(100), with [011] along [001], in 79.4 Å² and 132 atoms; the film is strained by +2.2% and +0.1% in the plane and −0.1% along its normal", "values": {"electron_barrier_eV": 0.87, "hole_barrier_eV": 0.82, "work_of_separation_J_per_m2": 0.62, "shortest_distance_across_A": 2.82, "interface_dipole_eV": -0.24}, "standard_errors": {}, "definitions": {"electron_barrier_eV": "The substrate's conduction edge less the Fermi level.", "hole_barrier_eV": "The Fermi level less the substrate's valence edge.", "work_of_separation_J_per_m2": "The energy to part the interface into two relaxed slabs, with the film still strained.", "shortest_distance_across_A": "The shortest distance between an atom of the substrate and one of the film.", "interface_dipole_eV": "How far joining raises the film's levels against the substrate's, from where a common vacuum level puts them."}, "search": ["the learned potential PET-MAD, with D3's dispersion, relaxed 32 placings, and has a work of separation of 0.58 J/m² for this one", "GeS ends, before relaxing and in one cell of its face, in GeS, GeS at 2.5 Å", "GdSb ends, before relaxing and in one cell of its face, in GdSb, GdSb at 3.1 Å", "the potential has no spin, and was given Y in place of Gd"], "other_endings": [], "bonding": "shortest distance across 2.82 Å (Sb–Ge, the film's atom first); contacts within 1.17 times their covalent radii and 0.7 Å of both atoms' shortest: Sb–Ge 2.5 per nm² at 2.82–2.85 Å, Gd–S 3.8 per nm² at 2.84–3.06 Å, Gd–Ge 2.5 per nm² at 3.48–3.61 Å", "structure": {"cell_A": [[0.0, 4.409, 0.0], [-18.01, 0.0, 0.0], [0.0, 0.0, 50.4]], "symbols": "Ge S S Ge Ge S S Ge Ge S S Ge Ge S S Ge Ge S S Ge Ge S S Ge Ge S S Ge Ge S S Ge Ge S S Ge Ge S S Ge Ge S S Ge Ge S S Ge Ge S S Ge Ge S S Ge Ge S S Ge Ge S S Ge Ge S S Ge Ge S S Ge Ge S S Ge Ge S S Ge Ge S S Ge Ge S S Ge Ge S S Ge Ge S S Ge Ge S S Ge Gd Sb Gd Sb Gd Sb Gd Sb Gd Sb Gd Sb Gd Sb Gd Sb Gd Sb Gd Sb Gd Sb Gd Sb Gd Sb Gd Sb Gd Sb Gd Sb", "substrate_atoms": 100, "positions_from_the_learned_potential_A": [[-11.71, 2.65, 7.13], [-13.51, 4.25, 7.44], [-11.7, 2.06, 9.47], [-13.5, 0.46, 9.78], [-11.71, 3.83, 12.5], [-13.51, 2.24, 12.79], [-11.71, 0.03, 14.86], [-13.51, 1.63, 15.16], [-11.71, 2.78, 17.76], [-13.51, 4.38, 18.05], [-11.71, 2.17, 20.12], [-13.51, 0.58, 20.42], [-11.71, 3.83, 23.02], [-13.51, 2.24, 23.31], [-11.71, 0.03, 25.38], [-13.51, 1.63, 25.68], [-11.71, 2.91, 28.41], [-13.51, 0.04, 28.57], [-11.69, 2.39, 31.19], [-13.51, 0.66, 31.24], [-8.11, 2.65, 7.13], [-9.9, 4.25, 7.44], [-8.1, 2.06, 9.47], [-9.9, 0.46, 9.78], [-8.1, 3.83, 12.5], [-9.91, 2.24, 12.79], [-8.1, 0.03, 14.86], [-9.91, 1.63, 15.16], [-8.1, 2.78, 17.76], [-9.91, 4.38, 18.05], [-8.1, 2.17, 20.12], [-9.91, 0.58, 20.42], [-8.1, 3.83, 23.02], [-9.91, 2.24, 23.31], [-8.1, 0.03, 25.38], [-9.91, 1.63, 25.68], [-8.16, 2.84, 28.41], [-9.91, 0.03, 28.57], [-8.0, 2.25, 30.98], [-9.88, 0.65, 31.22], [-4.5, 2.65, 7.13], [-6.3, 4.25, 7.44], [-4.5, 2.06, 9.47], [-6.3, 0.46, 9.78], [-4.5, 3.83, 12.5], [-6.3, 2.24, 12.79], [-4.5, 0.03, 14.86], [-6.3, 1.63, 15.16], [-4.5, 2.78, 17.76], [-6.3, 4.38, 18.05], [-4.5, 2.17, 20.12], [-6.3, 0.58, 20.42], [-4.5, 3.83, 23.02], [-6.3, 2.24, 23.31], [-4.5, 0.03, 25.38], [-6.3, 1.63, 25.68], [-4.54, 2.73, 28.32], [-6.31, 4.38, 28.65], [-4.47, 2.08, 30.72], [-6.28, 0.5, 31.06], [-0.9, 2.65, 7.13], [-2.7, 4.25, 7.44], [-0.9, 2.06, 9.47], [-2.7, 0.46, 9.78], [-0.9, 3.83, 12.5], [-2.7, 2.24, 12.79], [-0.9, 0.03, 14.86], [-2.7, 1.63, 15.16], [-0.9, 2.78, 17.76], [-2.7, 4.38, 18.05], [-0.9, 2.17, 20.12], [-2.7, 0.58, 20.42], [-0.9, 3.83, 23.02], [-2.7, 2.24, 23.31], [-0.9, 0.03, 25.38], [-2.7, 1.63, 25.68], [-0.85, 2.74, 28.33], [-2.7, 4.31, 28.65], [-0.95, 2.1, 30.75], [-2.7, 0.45, 30.99], [-15.31, 2.65, 7.13], [-17.11, 4.25, 7.44], [-15.31, 2.06, 9.47], [-17.11, 0.46, 9.78], [-15.31, 3.83, 12.5], [-17.11, 2.24, 12.79], [-15.31, 0.03, 14.86], [-17.11, 1.63, 15.16], [-15.31, 2.78, 17.76], [-17.11, 4.38, 18.05], [-15.31, 2.17, 20.12], [-17.11, 0.58, 20.42], [-15.31, 3.83, 23.02], [-17.11, 2.24, 23.31], [-15.31, 0.03, 25.38], [-17.11, 1.63, 25.68], [-15.26, 2.85, 28.43], [-17.1, 4.38, 28.64], [-15.4, 2.27, 31.04], [-17.15, 0.52, 31.09], [-0.37, 0.73, 43.03], [-2.62, 2.93, 43.27], [-2.61, 2.93, 40.13], [-0.36, 0.73, 40.06], [-0.36, 0.74, 37.0], [-2.62, 2.96, 36.98], [-2.63, 3.09, 33.86], [-0.38, 0.8, 33.95], [-13.88, 0.73, 43.03], [-16.13, 2.93, 43.27], [-16.12, 2.93, 40.13], [-13.87, 0.73, 40.06], [-13.88, 0.72, 37.05], [-16.12, 2.93, 37.0], [-16.14, 2.97, 33.84], [-13.89, 0.67, 34.04], [-9.37, 0.73, 43.03], [-11.63, 2.93, 43.27], [-11.62, 2.93, 40.13], [-9.37, 0.73, 40.06], [-9.36, 0.72, 37.04], [-11.62, 2.91, 37.07], [-11.63, 2.83, 33.99], [-9.38, 0.68, 34.01], [-4.87, 0.73, 43.03], [-7.12, 2.93, 43.27], [-7.12, 2.93, 40.13], [-4.87, 0.73, 40.06], [-4.88, 0.74, 37.0], [-7.13, 2.94, 36.98], [-7.11, 3.01, 33.79], [-4.87, 0.82, 33.95]], "relaxed_positions_A": [[-11.71, 2.65, 7.13], [-13.51, 4.25, 7.44], [-11.7, 2.06, 9.47], [-13.5, 0.46, 9.78], [-11.71, 3.83, 12.5], [-13.51, 2.24, 12.79], [-11.71, 0.03, 14.86], [-13.51, 1.63, 15.16], [-11.71, 2.78, 17.76], [-13.51, 4.38, 18.05], [-11.71, 2.17, 20.12], [-13.51, 0.58, 20.42], [-11.71, 3.83, 23.02], [-13.51, 2.24, 23.31], [-11.71, 0.03, 25.38], [-13.51, 1.63, 25.68], [-11.72, 2.96, 28.39], [-13.51, 0.08, 28.55], [-11.7, 2.45, 31.17], [-13.51, 0.75, 31.21], [-8.11, 2.65, 7.13], [-9.9, 4.25, 7.44], [-8.1, 2.06, 9.47], [-9.9, 0.46, 9.78], [-8.1, 3.83, 12.5], [-9.91, 2.24, 12.79], [-8.1, 0.03, 14.86], [-9.91, 1.63, 15.16], [-8.1, 2.78, 17.76], [-9.91, 4.38, 18.05], [-8.1, 2.17, 20.12], [-9.91, 0.58, 20.42], [-8.1, 3.83, 23.02], [-9.91, 2.24, 23.31], [-8.1, 0.03, 25.38], [-9.91, 1.63, 25.68], [-8.16, 2.88, 28.41], [-9.91, 0.07, 28.55], [-8.02, 2.31, 30.97], [-9.91, 0.72, 31.19], [-4.5, 2.65, 7.13], [-6.3, 4.25, 7.44], [-4.5, 2.06, 9.47], [-6.3, 0.46, 9.78], [-4.5, 3.83, 12.5], [-6.3, 2.24, 12.79], [-4.5, 0.03, 14.86], [-6.3, 1.63, 15.16], [-4.5, 2.78, 17.76], [-6.3, 4.38, 18.05], [-4.5, 2.17, 20.12], [-6.3, 0.58, 20.42], [-4.5, 3.83, 23.02], [-6.3, 2.24, 23.31], [-4.5, 0.03, 25.38], [-6.3, 1.63, 25.68], [-4.53, 2.79, 28.3], [-6.31, 4.43, 28.58], [-4.47, 2.16, 30.69], [-6.29, 0.56, 30.99], [-0.9, 2.65, 7.13], [-2.7, 4.25, 7.44], [-0.9, 2.06, 9.47], [-2.7, 0.46, 9.78], [-0.9, 3.83, 12.5], [-2.7, 2.24, 12.79], [-0.9, 0.03, 14.86], [-2.7, 1.63, 15.16], [-0.9, 2.78, 17.76], [-2.7, 4.38, 18.05], [-0.9, 2.17, 20.12], [-2.7, 0.58, 20.42], [-0.9, 3.83, 23.02], [-2.7, 2.24, 23.31], [-0.9, 0.03, 25.38], [-2.7, 1.63, 25.68], [-0.87, 2.8, 28.31], [-2.71, 4.38, 28.59], [-0.96, 2.18, 30.73], [-2.71, 0.52, 30.93], [-15.31, 2.65, 7.13], [-17.11, 4.25, 7.44], [-15.31, 2.06, 9.47], [-17.11, 0.46, 9.78], [-15.31, 3.83, 12.5], [-17.11, 2.24, 12.79], [-15.31, 0.03, 14.86], [-17.11, 1.63, 15.16], [-15.31, 2.78, 17.76], [-17.11, 4.38, 18.05], [-15.31, 2.17, 20.12], [-17.11, 0.58, 20.42], [-15.31, 3.83, 23.02], [-17.11, 2.24, 23.31], [-15.31, 0.03, 25.38], [-17.11, 1.63, 25.68], [-15.27, 2.9, 28.43], [-17.11, 4.44, 28.57], [-15.4, 2.35, 31.04], [-17.14, 0.59, 31.03], [-0.37, 0.71, 43.09], [-2.62, 2.92, 43.32], [-2.61, 2.92, 40.18], [-0.36, 0.71, 40.11], [-0.36, 0.71, 37.03], [-2.61, 2.93, 36.99], [-2.61, 2.98, 33.81], [-0.35, 0.69, 33.93], [-13.88, 0.71, 43.09], [-16.13, 2.92, 43.32], [-16.12, 2.92, 40.18], [-13.87, 0.71, 40.11], [-13.87, 0.71, 37.08], [-16.12, 2.91, 37.04], [-16.11, 2.85, 33.89], [-13.86, 0.6, 34.01], [-9.37, 0.71, 43.09], [-11.62, 2.92, 43.32], [-11.62, 2.92, 40.18], [-9.37, 0.71, 40.11], [-9.36, 0.71, 37.06], [-11.62, 2.9, 37.09], [-11.62, 2.77, 33.99], [-9.37, 0.62, 33.99], [-4.87, 0.71, 43.09], [-7.12, 2.92, 43.32], [-7.11, 2.92, 40.18], [-4.86, 0.71, 40.11], [-4.86, 0.71, 37.02], [-7.12, 2.92, 37.01], [-7.11, 2.9, 33.83], [-4.86, 0.71, 33.93]], "largest_force_eV_per_A": 0.046}, "notes_on_the_results": {"warnings": ["GdSb has few states at its Fermi level, which its faces, strain or doping can therefore move, and it's calculated without spin–orbit coupling."]}, "run_times": ["structure search with the learned potential PET-MAD and D3 (132 atoms): 157 s on 16 vCPUs (AMD EPYC).", "r²SCAN+rVV10 potentials and edges of a bulk crystal in our DFT code (8 atoms): 6 s on 16 vCPUs (Intel Xeon).", "HSE06 band edges of a bulk crystal in our DFT code (8 atoms): 6 s on 16 vCPUs (AMD EPYC).", "r²SCAN+rVV10 relaxation of a slab in our DFT code, 2 runs (32 to 132 atoms): 111 to 3,060 s each on 16 vCPUs (Intel Xeon).", "r²SCAN+rVV10 single point of a slab in our DFT code (132 atoms): 1,426 s on 60 vCPUs (Intel Xeon).", "r²SCAN+rVV10 relaxation of a slab in our DFT code (100 atoms): 267 s on 16 vCPUs (Intel Xeon).", "r²SCAN+rVV10 single point of a slab in our DFT code (100 atoms): 301 s on 60 vCPUs (Intel Xeon).", "r²SCAN+rVV10 single point of a slab in our DFT code (32 atoms): 308 s on 16 vCPUs (Intel Xeon)."]}